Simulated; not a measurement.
{"material": "Pnma ZrPtGe(001) on F-43m GaAs(111)B", "family": "metals on semiconductors and insulators", "design": {"substrate": "GaAs", "film": "ZrPtGe", "fit": 1}, "method": "One abrupt interface between two stoichiometric slabs in vacuum, at 0 K, with the film strained to the substrate. Indices are on the axes of each space group's standard setting. Each crystal was relaxed beforehand in r²SCAN+rVV10 in VASP. The learned potential PET-MAD ranked its faces and endings, and with D3 chose the arrangement, and but for magnetic metals and some other magnets set the film's thinning and inner displacements and each slab's far face, which DFT holds as they are. r²SCAN+rVV10 in our DFT code (PAW, 480 eV, dipole correction) relaxed up to 6 Å on each side of the interface, and the same atoms of each slab alone, for up to three pairs of endings. The values are those of the pair with the highest work of separation less the cost of its two cuts, which is the potential's less what the bare slabs gain in DFT. Band edges are those of the unstrained bulk crystals in HSE06, plus any spin–orbit shift from r²SCAN in VASP, lined up by the atoms' potentials in each slab's middle, and followed to the interface along any field there.", "check_against_measurements": {"summary": "The barriers were compared with published measurements on 249 pairs, whatever face was measured and with a pair's two barriers related by its measured gap, and were 0.45 eV off for electrons and 0.53 for holes (root mean square), with the largest misses on wide gaps. Their differences between two substrates under one metal beat predicting none, though for electrons only narrowly without the gaps of over 5 eV, but those between two metals on one substrate didn't: they were 0.44 eV off against 0.38, though 70% of those measured at 0.2 eV or more had the right sign. The works were compared with those of 62 pairs, mostly from liquid drops on ceramics or glass and then raised by 28% (the median by which the solid metals' calculated surface energies exceed their liquids' measured surface tensions), and were 0.76 J/m² too high on average, most of all on nitrides, SiC and diamond, and their differences were worse than predicting none (1.04 against 0.54 J/m²). The dipole is unchecked. Where two metals' barriers were calculated to differ by 0.65 eV or more, the measured difference was typically a third of that, so a ranking of metals is the calculation's, and may not hold in real contacts. The 25 electron barriers that were calculated at 0.6 eV or less, with 1.5 eV or more for holes, were 0.5 eV too low on average. About a fifth of the library was added after this comparison: most of its magnets, ordered alloys and semimetals, every crystal of over 24 atoms, and those with Pr, Nd or a noble gas. Eleven electron barriers with those metals, seven of them Cr's, were then 0.77 eV off, or 0.43 without Cr on BN, which was 2.2 eV too low. Three more were stopped unfinished.", "properties": {"electron barrier": {"bar": "missed, with an error in a change of substrate of 0.63 eV, against a bar of 0.40 and 1.31 for predicting no change", "least_change_taken_as_resolved": "0.65 eV"}, "hole barrier": {"bar": "missed, with an error in a change of substrate of 0.80 eV, against a bar of 0.40 and 1.71 for predicting no change", "least_change_taken_as_resolved": "0.8 eV"}}, "failed": {"a barrier's change between two metals on one substrate": "an error of 0.44 eV, against a bar of 0.40 and 0.38 for predicting no change", "work of separation": "an error in a change of 1.04 J/m², against a bar of 0.45 and 0.54 for predicting no change"}}, "known_limit": "Against measurements of liquid metals on crystals with a gap, this method's works of separation did worse than predicting no change. They are those of ideal, clean faces, and can be many times the measured ones, above all on diamond, SiC and nitrides. Our DFT code often warns that a k-mesh, which is shifted off Γ, lacks the crystal's symmetry. For 107 bulk crystals with that warning, the HSE06 gaps were within 0.1 eV of VASP's. Its effect on the slabs is untested.", "warnings": ["Nothing tests how far the two crystals would react in time, or whether this interface could be grown. Other faces, endings or oxygen contents can give very different values."], "caution": "Some of these results are doubtful; see the notes after them.", "substrate": {"formula": "GaAs", "space_group": "F-43m", "lattice_lengths_A": [5.65, 5.65, 5.65], "face": "(111)B", "cells_in_the_ending": 4, "outer_planes_before_relaxing": "As₃, Ga₄ at 0.8 Å", "on_the_relaxed_bare_face": "each element's outermost atom lies at a depth of 0.0 Å for As and 1.1 Å for Ga", "hse06_gap_eV": 1.31, "r2scan_rvv10_gap_without_spin_orbit_coupling_eV": 1.02, "spin_orbit_coupling_included": true, "bare_ionisation_energy_eV": 5.85, "bare_electron_affinity_eV": 4.54}, "film": {"formula": "ZrPtGe", "space_group": "Pnma", "lattice_lengths_A": [6.677, 3.977, 7.685], "face": "(001)", "cells_in_the_ending": 1, "outer_planes_before_relaxing": "Pt, Pt at 1.0 Å, Ge at 1.4 Å, Zr at 1.9 Å", "on_the_relaxed_bare_face": "each element's outermost atom lies at a depth of 0.0 Å for Pt, 0.6 Å for Ge and 1.4 Å for Zr", "note": "The lattice lengths are the unstrained crystal's, and the bare levels the strained film's.", "bare_work_function_eV": 4.71}, "fit": "2 cells of ZrPtGe(001) on 4 of GaAs(111)B, with [1-10] along [10-1], in 55.3 Å² and 92 atoms; the film is strained by +3.6% and +0.4% in the plane and −1.4% along its normal", "values": {"electron_barrier_eV": 0.87, "hole_barrier_eV": 0.44, "work_of_separation_J_per_m2": 2.29, "shortest_distance_across_A": 2.5, "interface_dipole_eV": -0.71}, "standard_errors": {"work_of_separation_J_per_m2": 0.12, "interface_dipole_eV": 0.38, "shortest_distance_across_A": 0.02}, "definitions": {"electron_barrier_eV": "The substrate's conduction edge less the Fermi level.", "hole_barrier_eV": "The Fermi level less the substrate's valence edge.", "work_of_separation_J_per_m2": "The energy to part the interface into two relaxed slabs, with the film still strained.", "shortest_distance_across_A": "The shortest distance between an atom of the substrate and one of the film.", "interface_dipole_eV": "How far joining raises the film's levels against the substrate's, from where a common vacuum level puts them.", "standard_errors": "Rough allowances for tied endings, a field in a slab, charge in r²SCAN's bands or a semimetal's gap on the k-mesh. They aren't statistical, and leave out the method's own error."}, "search": ["the learned potential PET-MAD, with D3's dispersion, relaxed 96 placings of 6 pairs of endings, and has a work of separation of 2.23 J/m² for this one", "GaAs(111)B is made neutral by a partly filled outer plane, and ends, before relaxing and in 4 cells of its face, in As₃, Ga₄ at 0.8 Å", "ZrPtGe ends, before relaxing and in one cell of its face, in Pt, Pt at 1.0 Å, Ge at 1.4 Å, Zr at 1.9 Å"], "other_endings": ["in the same DFT with GaAs ending in Ga, As₄ at 2.4 Å and ZrPtGe ending in Pt, Ge at 0.4 Å, Zr at 0.9 Å, Zr at 1.9 Å, which ranks 0.11 J/m² behind: electron barrier 0.87 eV, hole barrier 0.44 eV, dipole +0.06 eV and work of separation 2.05 J/m², with a bare ionisation energy of 4.86 eV for GaAs, a bare work function of 4.48 eV for ZrPtGe and Pt–Ga nearest across (its joined cell's furthest atom, of Ga, moved 2.28 Å; less sure, for states deep in a bare slab's gap, a rearranged joined cell and a rearranged bare slab)", "in the same DFT with GaAs ending in Ga, As₄ at 2.4 Å, which ranks 0.26 J/m² behind: electron barrier 1.01 eV, hole barrier 0.30 eV, dipole +0.15 eV and work of separation 1.90 J/m², with a bare ionisation energy of 4.86 eV for GaAs and Pt–As nearest across (its joined cell's furthest atom, of Ga, moved 2.23 Å; less sure, for states deep in a bare slab's gap, a rearranged joined cell and a rearranged bare slab)", "another pair of endings ties with the first, in this ranking or in the potential's alone, so its values could have come first"], "bonding": "shortest distance across 2.50 Å (Pt–Ga, the film's atom first); contacts within 1.17 times their covalent radii and 0.7 Å of both atoms' shortest: Pt–Ga 14.5 per nm² at 2.50–2.67 Å, Ge–As 1.8 per nm² at 2.53 Å, Pt–As 12.7 per nm² at 2.56–2.88 Å, Zr–As 7.2 per nm² at 2.71–3.13 Å", "structure": {"cell_A": [[7.99, 0.0, 0.0], [-3.995, 6.919, 0.0], [0.0, 0.0, 48.0]], "symbols": "As Ga Ga Ga Ga As As As As Ga Ga Ga Ga As As As As Ga Ga Ga Ga As As As As Ga Ga Ga Ga As As As As Ga Ga Ga Ga As As As As Ga Ga Ga Ga As As As As Ga Ga Ga Ga As As As Ge Zr Zr Ge Pt Pt Ge Zr Zr Ge Pt Pt Ge Zr Zr Ge Pt Pt Ge Zr Zr Ge Pt Pt Ge Zr Zr Ge Pt Pt Ge Zr Zr Ge Pt Pt", "substrate_atoms": 56, "positions_from_the_learned_potential_A": [[-2.0, 5.76, 7.2], [-3.78, 6.79, 8.77], [-2.0, 3.7, 8.76], [-0.22, 6.79, 8.77], [1.99, 3.46, 9.64], [-0.03, 4.62, 9.91], [1.99, 1.13, 9.91], [4.02, 4.62, 9.91], [5.98, 1.15, 9.29], [2.0, 1.17, 12.33], [0.01, 4.61, 12.33], [5.99, 1.16, 12.0], [3.98, 4.61, 12.33], [2.0, 5.77, 13.06], [3.99, 2.31, 13.06], [-2.0, 5.77, 13.06], [-0.0, 2.31, 13.06], [3.99, 2.31, 15.51], [2.0, 5.77, 15.51], [0.0, 2.31, 15.51], [-2.0, 5.77, 15.51], [0.0, 0.0, 16.32], [5.99, 3.46, 16.32], [3.99, 0.0, 16.32], [2.0, 3.46, 16.32], [5.99, 3.46, 18.77], [0.0, 0.0, 18.77], [2.0, 3.46, 18.77], [3.99, 0.0, 18.77], [2.0, 1.15, 19.59], [-0.0, 4.61, 19.59], [5.99, 1.15, 19.59], [3.99, 4.61, 19.59], [-0.0, 4.61, 22.03], [2.0, 1.15, 22.03], [3.99, 4.61, 22.03], [5.99, 1.15, 22.03], [3.99, 2.31, 22.85], [2.0, 5.77, 22.85], [0.0, 2.31, 22.85], [-2.0, 5.77, 22.85], [1.97, 5.75, 25.27], [3.99, 2.31, 25.33], [-2.01, 5.76, 25.28], [-0.01, 2.31, 25.28], [-1.99, 3.47, 26.15], [3.98, 6.92, 26.12], [1.97, 3.45, 26.08], [-0.02, 6.91, 26.08], [0.3, 0.17, 28.53], [-1.47, 3.76, 28.53], [0.16, 6.15, 28.39], [1.41, 4.0, 28.39], [2.62, 1.52, 29.35], [3.7, 4.48, 29.43], [5.74, 0.94, 29.43], [4.67, 2.7, 40.8], [-0.78, 1.86, 40.16], [4.47, 0.27, 39.39], [-0.26, 4.46, 39.11], [5.38, 3.11, 38.31], [0.13, 2.39, 37.51], [5.74, 1.0, 37.02], [1.04, 5.21, 36.63], [-1.9, 3.51, 35.55], [0.77, 2.76, 35.1], [5.08, 0.63, 34.64], [0.41, 4.85, 33.73], [4.67, 2.7, 33.21], [-0.66, 1.99, 32.84], [4.4, 0.27, 31.67], [-0.26, 4.47, 31.34], [5.48, 3.15, 30.83], [0.24, 2.39, 29.94], [2.68, 6.16, 40.8], [-2.78, 5.32, 40.16], [2.47, 3.73, 39.39], [1.74, 1.0, 39.11], [3.39, 6.57, 38.31], [-1.87, 5.85, 37.51], [3.74, 4.46, 37.02], [3.04, 1.75, 36.63], [0.1, 0.06, 35.55], [-1.22, 6.2, 35.1], [3.09, 4.08, 34.64], [2.42, 1.39, 33.77], [2.68, 6.16, 33.29], [-2.6, 5.35, 32.84], [2.44, 3.67, 31.67], [1.52, 0.88, 31.57], [3.36, 6.54, 30.94], [-1.81, 5.93, 29.94]], "relaxed_positions_A": [[-2.0, 5.76, 7.2], [-3.78, 6.79, 8.77], [-2.0, 3.7, 8.76], [-0.22, 6.79, 8.77], [1.99, 3.46, 9.64], [-0.03, 4.62, 9.91], [1.99, 1.13, 9.91], [4.02, 4.62, 9.91], [5.98, 1.15, 9.29], [2.0, 1.17, 12.33], [0.01, 4.61, 12.33], [5.99, 1.16, 12.0], [3.98, 4.61, 12.33], [2.0, 5.77, 13.06], [3.99, 2.31, 13.06], [-2.0, 5.77, 13.06], [0.0, 2.31, 13.06], [3.99, 2.31, 15.51], [2.0, 5.77, 15.51], [0.0, 2.31, 15.51], [-2.0, 5.77, 15.51], [0.0, 0.0, 16.32], [5.99, 3.46, 16.32], [3.99, 0.0, 16.32], [2.0, 3.46, 16.32], [5.99, 3.46, 18.77], [0.0, 0.0, 18.77], [2.0, 3.46, 18.77], [3.99, 0.0, 18.77], [2.0, 1.15, 19.59], [0.0, 4.61, 19.59], [5.99, 1.15, 19.59], [3.99, 4.61, 19.59], [0.0, 4.61, 22.03], [2.0, 1.15, 22.03], [3.99, 4.61, 22.03], [5.99, 1.15, 22.03], [3.99, 2.31, 22.85], [2.0, 5.77, 22.85], [0.0, 2.31, 22.85], [-2.0, 5.77, 22.85], [1.96, 5.75, 25.28], [3.99, 2.32, 25.33], [-2.01, 5.76, 25.28], [-0.01, 2.29, 25.29], [-1.99, 3.47, 26.15], [3.98, 6.9, 26.14], [1.97, 3.45, 26.08], [-0.02, 6.92, 26.08], [0.3, 0.13, 28.55], [-1.55, 3.78, 28.53], [0.16, 6.16, 28.38], [1.37, 4.0, 28.39], [2.73, 1.6, 29.45], [3.65, 4.49, 29.41], [5.75, 0.94, 29.47], [4.68, 2.71, 40.83], [-0.78, 1.87, 40.19], [4.47, 0.28, 39.42], [-0.25, 4.47, 39.14], [5.39, 3.12, 38.33], [0.13, 2.4, 37.54], [5.74, 1.01, 37.05], [1.04, 5.22, 36.65], [-1.89, 3.52, 35.58], [0.78, 2.76, 35.12], [5.08, 0.64, 34.67], [0.38, 4.84, 33.77], [4.68, 2.71, 33.23], [-0.66, 2.0, 32.85], [4.41, 0.26, 31.73], [-0.21, 4.48, 31.35], [5.52, 3.2, 30.81], [0.25, 2.35, 29.89], [2.68, 6.17, 40.83], [-2.78, 5.33, 40.19], [2.47, 3.74, 39.42], [1.74, 1.01, 39.14], [3.39, 6.58, 38.33], [-1.86, 5.86, 37.54], [3.74, 4.47, 37.05], [3.04, 1.76, 36.65], [0.1, 0.06, 35.58], [-1.22, 6.22, 35.13], [3.09, 4.09, 34.67], [2.42, 1.4, 33.79], [2.7, 6.17, 33.32], [-2.58, 5.35, 32.85], [2.4, 3.7, 31.71], [1.53, 0.9, 31.57], [3.35, 6.51, 30.96], [-1.79, 5.97, 29.95]], "largest_force_eV_per_A": 0.034}, "notes_on_the_results": {"warnings": ["Alone, the slab of GaAs has states deep in its gap, as a face that isn't fully reconstructed does. Its bare levels, the dipole and the work may therefore be far from a real surface's, and so may the line-up where the crystals hardly bond."]}, "run_times": ["structure search with the learned potential PET-MAD and D3 (92 atoms): 209 s on 16 vCPUs (Intel Xeon).", "r²SCAN+rVV10 potentials and edges of a bulk crystal in our DFT code (2 atoms): 9 s on 16 vCPUs (Intel Xeon).", "HSE06 band edges of a bulk crystal in our DFT code (2 atoms): 11 s on 16 vCPUs (Intel Xeon).", "r²SCAN+rVV10 relaxation of a slab in our DFT code, 7 runs (36 to 92 atoms): 34 to 357 s each on 16 vCPUs (AMD EPYC, Intel Xeon).", "r²SCAN+rVV10 single point of a slab in our DFT code, 6 runs (36 to 92 atoms): 54 to 465 s each on 16 vCPUs (AMD EPYC, Intel Xeon).", "r²SCAN+rVV10 single point of a slab in our DFT code (92 atoms): 366 s on 60 vCPUs (Intel Xeon)."]}